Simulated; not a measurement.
{"formula": "Sc4GeCl6", "space_group": "Pbam", "property": "Bader charges", "method": {"name": "r²SCAN+rVV10, with Bader's analysis of the density", "program": "our DFT code", "known_error": "In our tests on over 100 crystals, our DFT code's and VASP's mean charges of an element differed by 0.01 e in the median, and by about 0.3 e at most, in perchlorates, where our DFT code's match a calculation with all the electrons."}, "notes": ["Sites are numbered by element in the order of the structure's list, and are given only where an element's atoms differ by 0.05 e or more.", "A Bader charge is not an oxidation state: in a salt it's usually smaller, and in an alloy it also counts how the atoms share the space.", "Our own script averages the atoms' charges, and gives any maximum of the density on a bond between two like atoms of a non-metal or metalloid to those atoms.", "Electrons between the atoms, as in an electride, count as an atom's unless the density has a maximum there."], "structure": {"cell": {"a": 11.996, "b": 12.689, "c": 3.692}, "sites": [["Sc", "4g", 0.1232, 0.1632, 0], ["Sc", "4h", 0.1237, 0.9164, 0.5], ["Ge", "2a", 0, 0, 0], ["Cl", "4g", 0.2534, 0.8338, 0], ["Cl", "4h", 0.0055, 0.2544, 0.5], ["Cl", "4h", 0.2474, 0.5879, 0.5]], "relaxed_in": "r²SCAN+rVV10", "starting_structure": "a guess, made by putting other elements into another crystal's structure, and relaxing or resizing it with learned potentials"}, "values": {"mean_charges_e": {"Sc": 1.69, "Ge": -2.07, "Cl": -0.78}, "charges_of_unlike_sites_e": {"Sc1": 1.73, "Sc2": 1.66}, "mean_basin_volumes_Å3": {"Sc": 11.1, "Ge": 28.7, "Cl": 29.9}}, "ground_state": {"method": "r²SCAN+rVV10", "program": "our DFT code", "energy_above_hull_meV_per_atom": 2, "magnetic_order": "none"}, "notes_on_the_results": {"notes": ["The basins leave out 10% of the cell, where the density is under 0.001 electrons per bohr³."]}, "run_times": {"this_property": ["Our DFT code, r²SCAN+rVV10 single point with Bader charges (22 atoms, 162 k-points): 30 s on 16 vCPUs (Intel Xeon)."]}}